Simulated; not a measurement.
{"series": "Clusters of 5 atoms on α-cristobalite SiO₂(101) with 2.4 OSiMe₃ and 2.4 OH per nm²", "what_changes": "the metal", "about": "These values are gathered from the members' own records, and the series may have further members that aren't given here. A pair of members is compared in the methods that have both. The methods disagree on it if two put it in opposite orders, each by more than any stated margin, and it's otherwise too close to tell if one is within that margin. Signs are counted likewise. A percentage is null where the mean size is within the margin. Agreement between methods doesn't show that they're right.", "quantities": [{"quantity": "heaped less flat, for the whole cluster (positive if flat is lower), in eV", "methods_and_checks": ["Slab DFT in our DFT code, on the lowest flat and heaped clusters that a search with learned potentials and DFT found. Each semilocal method relaxed those, and any hybrid's or VASP's values are single points. A positive binding is a gain. One that breaks or much stretches a bond of the slab counts as reacted, and is used only where no other was found, or where most clusters react. A cluster is heaped if an atom sits on top of others, or stands over 1.2 Å above one and clearly further from the slab, so an upright one counts. Any other is called flat, and can be tilted, puckered or even three-dimensional. Either may be a saddle. This method missed our own marks against measurements. In r²SCAN+rVV10, dimers' binding on metals had a median error of 47% (0.09 eV; always guessing the measured median gives 34%), too strong in 6 of 14, with the right sign in 10 of 11 changes over 0.1 eV. Lone atoms' binding, nearly all on metals, had a median error of 26% (0.53 eV; always guessing the measured median gives 15%), too strong in 21 of 26, with the right sign in 48 of 62 changes over 0.1 eV. Whether the flat cluster of six is the lower gave the observed wetting in 50 of 59 pairs, and wrongly said 'wets' in 9 and 'does not wet' in 0, while guessing that metals alone are wetted gets 50. No nitride, silica or passivated face was among these. The search can miss a form's lowest cluster, and the slab, its mesh or a sheet's cell can be too small. A search of twice the effort from another seed, on 25 random pairs whose surface mostly stays intact, ended over 0.1 eV lower for 8 of 129 structures and as much higher for 1 (by at most 1.2 eV, or 11% of that one's binding against free atoms). It found 6 forms that the first hadn't, and missed 3. With a denser mesh (and a metal one layer thicker) or a wider sheet, the binding per atom of 12 clusters of four against free atoms moved by at most 0.09 eV (2%). Heaped less flat moved by at most 0.11 eV (10% of its mean size), but for one case whose new search missed the lowest heap, by 2.0 eV."], "members": [{"member": "Ag", "note": "Its flat form's atoms differ in height by 1.8 Å, so that form isn't a level layer. Its own record lists doubts.", "r²SCAN+rVV10": 0.18}, {"member": "Al", "note": "Its flat form's atoms differ in height by 1.0 Å, so that form isn't a level layer. Its heaped form reaches 3.7 Å deeper than the flat one, into the surface or a hollow of it, and so isn't a mound on top. A reacted structure lies 1.3 eV lower in r²SCAN+rVV10. Its own record lists doubts.", "r²SCAN+rVV10": -0.44, "PBEsol": -0.29, "rev-vdW-DF2": -0.35}, {"member": "Au", "note": "Its flat form's atoms differ in height by 1.7 Å, so that form isn't a level layer. Its own record lists doubts.", "r²SCAN+rVV10": 0.02, "PBEsol": -0.01}, {"member": "Co", "note": "Its flat form's atoms differ in height by 1.1 Å, so that form isn't a level layer. A reacted structure lies 1.9 eV lower in r²SCAN+rVV10. In rev-vdW-DF2 a structure is from another search. Its own record lists doubts.", "r²SCAN+rVV10": -1.44, "PBEsol": -1.27, "rev-vdW-DF2": -1.17}, {"member": "Cu", "note": "Its flat form's atoms differ in height by 1.4 Å, so that form isn't a level layer. Its own record lists doubts.", "r²SCAN+rVV10": -0.42, "PBEsol": -0.68}, {"member": "In", "note": "Its heaped form reaches 4.1 Å deeper than the flat one, into the surface or a hollow of it, and so isn't a mound on top. Its own record lists doubts.", "r²SCAN+rVV10": -0.41, "PBEsol": -0.06}, {"member": "Ir", "note": "Its flat form's atoms differ in height by 2.0 Å, so that form isn't a level layer. A reacted structure lies 2.4 eV lower in r²SCAN+rVV10. Its own record lists doubts.", "r²SCAN+rVV10": -0.1}, {"member": "Mg", "note": "Its flat form's atoms differ in height by 1.7 Å, so that form isn't a level layer. Its heaped form reaches 3.5 Å deeper than the flat one, into the surface or a hollow of it, and so isn't a mound on top. A reacted structure lies 1.8 eV lower in r²SCAN+rVV10. Its own record lists doubts.", "r²SCAN+rVV10": -0.92, "PBEsol": -0.72, "rev-vdW-DF2": -0.6}, {"member": "Ni", "note": "Its flat form's atoms differ in height by 1.5 Å, so that form isn't a level layer. A reacted structure lies 1.0 eV lower in r²SCAN+rVV10. Its own record lists doubts.", "r²SCAN+rVV10": -1.23, "PBEsol": -0.47, "rev-vdW-DF2": -0.87}, {"member": "Pd", "note": "Its flat form's atoms differ in height by 1.4 Å, so that form isn't a level layer. Its own record lists doubts.", "r²SCAN+rVV10": -1.36, "rev-vdW-DF2": -1.27}, {"member": "Rh", "note": "Its flat form's atoms differ in height by 1.6 Å, so that form isn't a level layer. A reacted structure lies 0.8 eV lower in r²SCAN+rVV10. Its own record lists doubts.", "r²SCAN+rVV10": -1.42, "PBEsol": -0.92, "rev-vdW-DF2": -1.32}, {"member": "Sb", "note": "Its flat form's atoms differ in height by 1.4 Å, so that form isn't a level layer. Its heaped form reaches 2.9 Å deeper than the flat one, into the surface or a hollow of it, and so isn't a mound on top. Its own record lists doubts.", "r²SCAN+rVV10": -1.42, "PBEsol": -1.19, "rev-vdW-DF2": -1.18}, {"member": "Sn", "note": "Its flat form's atoms differ in height by 1.8 Å, so that form isn't a level layer. Its heaped form reaches 1.7 Å deeper than the flat one, into the surface or a hollow of it, and so isn't a mound on top. Its own record lists doubts.", "r²SCAN+rVV10": -0.66, "rev-vdW-DF2": -0.58}, {"member": "Zn", "note": "Its flat form's atoms differ in height by 1.3 Å, so that form isn't a level layer. Its heaped form reaches 2.9 Å deeper than the flat one, into the surface or a hollow of it, and so isn't a mound on top. Its own record lists doubts.", "r²SCAN+rVV10": -0.75, "PBEsol": -0.64, "rev-vdW-DF2": -0.43}], "agreement": {"margin": 0.05, "all methods": {"on_each_member's_sign": {"agree": 11, "disagree": 0, "too_close_to_tell": 1}, "on_each_pair's_order": {"agree": 43, "disagree": 8, "too_close_to_tell": 9}}, "PBEsol against r²SCAN+rVV10": {"on_each_member's_sign": {"agree": 9, "disagree": 0, "too_close_to_tell": 1}, "on_each_pair's_order": {"agree": 33, "disagree": 3, "too_close_to_tell": 9}, "mean_difference": 0.218, "mean_absolute_difference_as_percent_of_the_mean_size": 32.6, "mean_absolute_difference_in_changes_between_members_as_percent_of_their_mean_size": 51.7}, "rev-vdW-DF2 against r²SCAN+rVV10": {"on_each_member's_sign": {"agree": 9, "disagree": 0}, "on_each_pair's_order": {"agree": 28, "disagree": 3, "too_close_to_tell": 5}, "mean_difference": 0.208, "mean_absolute_difference_as_percent_of_the_mean_size": 19.4, "mean_absolute_difference_in_changes_between_members_as_percent_of_their_mean_size": 30.3}}}, {"quantity": "binding per atom, against lone adatoms, in eV", "methods_and_checks": ["Slab DFT in our DFT code, on the lowest flat and heaped clusters that a search with learned potentials and DFT found. Each semilocal method relaxed those, and any hybrid's or VASP's values are single points. A positive binding is a gain. One that breaks or much stretches a bond of the slab counts as reacted, and is used only where no other was found, or where most clusters react. A cluster is heaped if an atom sits on top of others, or stands over 1.2 Å above one and clearly further from the slab, so an upright one counts. Any other is called flat, and can be tilted, puckered or even three-dimensional. Either may be a saddle. This method missed our own marks against measurements. In r²SCAN+rVV10, dimers' binding on metals had a median error of 47% (0.09 eV; always guessing the measured median gives 34%), too strong in 6 of 14, with the right sign in 10 of 11 changes over 0.1 eV. Lone atoms' binding, nearly all on metals, had a median error of 26% (0.53 eV; always guessing the measured median gives 15%), too strong in 21 of 26, with the right sign in 48 of 62 changes over 0.1 eV. Whether the flat cluster of six is the lower gave the observed wetting in 50 of 59 pairs, and wrongly said 'wets' in 9 and 'does not wet' in 0, while guessing that metals alone are wetted gets 50. No nitride, silica or passivated face was among these. The search can miss a form's lowest cluster, and the slab, its mesh or a sheet's cell can be too small. A search of twice the effort from another seed, on 25 random pairs whose surface mostly stays intact, ended over 0.1 eV lower for 8 of 129 structures and as much higher for 1 (by at most 1.2 eV, or 11% of that one's binding against free atoms). It found 6 forms that the first hadn't, and missed 3. With a denser mesh (and a metal one layer thicker) or a wider sheet, the binding per atom of 12 clusters of four against free atoms moved by at most 0.09 eV (2%). Heaped less flat moved by at most 0.11 eV (10% of its mean size), but for one case whose new search missed the lowest heap, by 2.0 eV."], "members": [{"member": "Ag", "note": "Its flat form's atoms differ in height by 1.8 Å, so that form isn't a level layer. Its own record lists doubts.", "r²SCAN+rVV10": 1.22, "PBEsol": 1.36, "rev-vdW-DF2": 1.14}, {"member": "Al", "note": "In r²SCAN+rVV10 the lone adatom has sunk into the surface, while 3 of the 5 atoms of the cluster that the energies use lie over 1.5 Å higher. So its bindings against lone adatoms include the cost of bringing those up, and don't say how atoms bind when they meet on top of the surface. Its flat form's atoms differ in height by 1.0 Å, so that form isn't a level layer. Its heaped form reaches 3.7 Å deeper than the flat one, into the surface or a hollow of it, and so isn't a mound on top. A reacted structure lies 1.3 eV lower in r²SCAN+rVV10. Its own record lists doubts.", "r²SCAN+rVV10": 1.21, "PBEsol": 1.28, "rev-vdW-DF2": 1.06}, {"member": "Au", "note": "Its flat form's atoms differ in height by 1.7 Å, so that form isn't a level layer. Its own record lists doubts.", "r²SCAN+rVV10": 1.53, "PBEsol": 1.68, "rev-vdW-DF2": 1.47}, {"member": "Co", "note": "Its flat form's atoms differ in height by 1.1 Å, so that form isn't a level layer. A reacted structure lies 1.9 eV lower in r²SCAN+rVV10. In rev-vdW-DF2 a structure is from another search. Its own record lists doubts.", "r²SCAN+rVV10": 1.67, "PBEsol": 2.51, "rev-vdW-DF2": 2.12}, {"member": "Cu", "note": "In r²SCAN+rVV10 the lone adatom has sunk into the surface, while 4 of the 5 atoms of the cluster that the energies use lie over 1.5 Å higher. So its bindings against lone adatoms include the cost of bringing those up, and don't say how atoms bind when they meet on top of the surface. Its flat form's atoms differ in height by 1.4 Å, so that form isn't a level layer. Its own record lists doubts.", "r²SCAN+rVV10": 1.54, "PBEsol": 1.69, "rev-vdW-DF2": 1.46}, {"member": "Fe", "note": "In r²SCAN+rVV10 the lone adatom has sunk into the surface, while 3 of the 5 atoms of the cluster that the energies use lie over 1.5 Å higher. So its bindings against lone adatoms include the cost of bringing those up, and don't say how atoms bind when they meet on top of the surface. A reacted structure lies 0.9 eV lower in r²SCAN+rVV10. Its own record lists doubts.", "r²SCAN+rVV10": 1.76, "PBEsol": 2.45, "rev-vdW-DF2": 2.09}, {"member": "In", "note": "In r²SCAN+rVV10 the lone adatom has sunk into the surface, while 3 of the 5 atoms of the cluster that the energies use lie over 1.5 Å higher. So its bindings against lone adatoms include the cost of bringing those up, and don't say how atoms bind when they meet on top of the surface. Its heaped form reaches 4.1 Å deeper than the flat one, into the surface or a hollow of it, and so isn't a mound on top. Its own record lists doubts.", "r²SCAN+rVV10": 0.91, "PBEsol": 1.05, "rev-vdW-DF2": 0.91}, {"member": "Ir", "note": "Its flat form's atoms differ in height by 2.0 Å, so that form isn't a level layer. A reacted structure lies 2.4 eV lower in r²SCAN+rVV10. Its own record lists doubts.", "r²SCAN+rVV10": 2.23, "PBEsol": 2.34, "rev-vdW-DF2": 2.33}, {"member": "Mg", "note": "In r²SCAN+rVV10 the lone adatom has sunk into the surface, while 4 of the 5 atoms of the cluster that the energies use lie over 1.5 Å higher. So its bindings against lone adatoms include the cost of bringing those up, and don't say how atoms bind when they meet on top of the surface. Its flat form's atoms differ in height by 1.7 Å, so that form isn't a level layer. Its heaped form reaches 3.5 Å deeper than the flat one, into the surface or a hollow of it, and so isn't a mound on top. A reacted structure lies 1.8 eV lower in r²SCAN+rVV10. Its own record lists doubts.", "r²SCAN+rVV10": 0.4, "PBEsol": 0.4, "rev-vdW-DF2": 0.22}, {"member": "Mn", "note": "In r²SCAN+rVV10 the lone adatom has sunk into the surface, while 4 of the 5 atoms of the cluster that the energies use lie over 1.5 Å higher. So its bindings against lone adatoms include the cost of bringing those up, and don't say how atoms bind when they meet on top of the surface. A reacted structure lies 1.9 eV lower in r²SCAN+rVV10. Its own record lists doubts.", "r²SCAN+rVV10": 1.05, "PBEsol": 1.43, "rev-vdW-DF2": 1.15}, {"member": "Mo", "note": "A reacted structure lies 1.7 eV lower in r²SCAN+rVV10. Its own record lists doubts.", "r²SCAN+rVV10": 2.26, "PBEsol": 3.64, "rev-vdW-DF2": 3.19}, {"member": "Nb", "note": "Its flat form's atoms differ in height by 1.0 Å, so that form isn't a level layer. A reacted structure lies 3.4 eV lower in r²SCAN+rVV10. Its own record lists doubts.", "r²SCAN+rVV10": 2.83, "PBEsol": 3.86, "rev-vdW-DF2": 3.51}, {"member": "Ni", "note": "In r²SCAN+rVV10 the lone adatom has sunk into the surface, while 3 of the 5 atoms of the cluster that the energies use lie over 1.5 Å higher. So its bindings against lone adatoms include the cost of bringing those up, and don't say how atoms bind when they meet on top of the surface. Its flat form's atoms differ in height by 1.5 Å, so that form isn't a level layer. A reacted structure lies 1.0 eV lower in r²SCAN+rVV10. Its own record lists doubts.", "r²SCAN+rVV10": 1.1, "PBEsol": 0.78, "rev-vdW-DF2": 0.95}, {"member": "Pd", "note": "Its flat form's atoms differ in height by 1.4 Å, so that form isn't a level layer. Its own record lists doubts.", "r²SCAN+rVV10": 0.66, "PBEsol": 0.48, "rev-vdW-DF2": 0.65}, {"member": "Re", "note": "Its flat form's atoms differ in height by 1.1 Å, so that form isn't a level layer. A reacted structure lies 3.5 eV lower in r²SCAN+rVV10. Its own record lists doubts.", "r²SCAN+rVV10": 3.45, "rev-vdW-DF2": 3.91}, {"member": "Rh", "note": "Its flat form's atoms differ in height by 1.6 Å, so that form isn't a level layer. A reacted structure lies 0.8 eV lower in r²SCAN+rVV10. Its own record lists doubts.", "r²SCAN+rVV10": 1.33, "PBEsol": 1.35, "rev-vdW-DF2": 1.53}, {"member": "Ru", "note": "A reacted structure lies 1.3 eV lower in r²SCAN+rVV10. Its own record lists doubts.", "r²SCAN+rVV10": 2.44, "PBEsol": 2.76, "rev-vdW-DF2": 2.87}, {"member": "Sb", "note": "In r²SCAN+rVV10 the lone adatom has sunk into the surface, while 4 of the 5 atoms of the cluster that the energies use lie over 1.5 Å higher. So its bindings against lone adatoms include the cost of bringing those up, and don't say how atoms bind when they meet on top of the surface. Its flat form's atoms differ in height by 1.4 Å, so that form isn't a level layer. Its heaped form reaches 2.9 Å deeper than the flat one, into the surface or a hollow of it, and so isn't a mound on top. Its own record lists doubts.", "r²SCAN+rVV10": 2.0, "PBEsol": 2.46, "rev-vdW-DF2": 2.14}, {"member": "Sn", "note": "In r²SCAN+rVV10 the lone adatom has sunk into the surface, while 4 of the 5 atoms of the cluster that the energies use lie over 1.5 Å higher. So its bindings against lone adatoms include the cost of bringing those up, and don't say how atoms bind when they meet on top of the surface. Its flat form's atoms differ in height by 1.8 Å, so that form isn't a level layer. Its heaped form reaches 1.7 Å deeper than the flat one, into the surface or a hollow of it, and so isn't a mound on top. Its own record lists doubts.", "r²SCAN+rVV10": 1.9, "PBEsol": 2.19, "rev-vdW-DF2": 1.96}, {"member": "Ta", "note": "Its flat form's atoms differ in height by 1.5 Å, so that form isn't a level layer. A reacted structure lies 6.1 eV lower in r²SCAN+rVV10. Its own record lists doubts.", "r²SCAN+rVV10": 4.08, "PBEsol": 4.76, "rev-vdW-DF2": 4.45}, {"member": "W", "note": "A reacted structure lies 4.2 eV lower in r²SCAN+rVV10. Its own record lists doubts.", "r²SCAN+rVV10": 3.82, "PBEsol": 4.9, "rev-vdW-DF2": 4.48}, {"member": "Zn", "note": "In r²SCAN+rVV10 the lone adatom has sunk into the surface, while 4 of the 5 atoms of the cluster that the energies use lie over 1.5 Å higher. So its bindings against lone adatoms include the cost of bringing those up, and don't say how atoms bind when they meet on top of the surface. Its flat form's atoms differ in height by 1.3 Å, so that form isn't a level layer. Its heaped form reaches 2.9 Å deeper than the flat one, into the surface or a hollow of it, and so isn't a mound on top. Its own record lists doubts.", "r²SCAN+rVV10": 0.25, "PBEsol": 0.36, "rev-vdW-DF2": 0.09}], "agreement": {"margin": 0.04, "all methods": {"on_each_member's_sign": {"agree": 22, "disagree": 0}, "on_each_pair's_order": {"agree": 209, "disagree": 16, "too_close_to_tell": 6}}, "rev-vdW-DF2 against r²SCAN+rVV10": {"on_each_member's_sign": {"agree": 22, "disagree": 0}, "on_each_pair's_order": {"agree": 216, "disagree": 7, "too_close_to_tell": 8}, "mean_difference": 0.184, "mean_absolute_difference_as_percent_of_the_mean_size": 14.6, "mean_absolute_difference_in_changes_between_members_as_percent_of_their_mean_size": 30.3}, "PBEsol against r²SCAN+rVV10": {"on_each_member's_sign": {"agree": 21, "disagree": 0}, "on_each_pair's_order": {"agree": 190, "disagree": 14, "too_close_to_tell": 6}, "mean_difference": 0.359, "mean_absolute_difference_as_percent_of_the_mean_size": 23.6, "mean_absolute_difference_in_changes_between_members_as_percent_of_their_mean_size": 44.3}}}, {"quantity": "energy per atom over the bulk metal, in eV", "methods_and_checks": ["Slab DFT in our DFT code, on the lowest flat and heaped clusters that a search with learned potentials and DFT found. Each semilocal method relaxed those, and any hybrid's or VASP's values are single points. A positive binding is a gain. One that breaks or much stretches a bond of the slab counts as reacted, and is used only where no other was found, or where most clusters react. A cluster is heaped if an atom sits on top of others, or stands over 1.2 Å above one and clearly further from the slab, so an upright one counts. Any other is called flat, and can be tilted, puckered or even three-dimensional. Either may be a saddle. This method missed our own marks against measurements. In r²SCAN+rVV10, dimers' binding on metals had a median error of 47% (0.09 eV; always guessing the measured median gives 34%), too strong in 6 of 14, with the right sign in 10 of 11 changes over 0.1 eV. Lone atoms' binding, nearly all on metals, had a median error of 26% (0.53 eV; always guessing the measured median gives 15%), too strong in 21 of 26, with the right sign in 48 of 62 changes over 0.1 eV. Whether the flat cluster of six is the lower gave the observed wetting in 50 of 59 pairs, and wrongly said 'wets' in 9 and 'does not wet' in 0, while guessing that metals alone are wetted gets 50. No nitride, silica or passivated face was among these. The search can miss a form's lowest cluster, and the slab, its mesh or a sheet's cell can be too small. A search of twice the effort from another seed, on 25 random pairs whose surface mostly stays intact, ended over 0.1 eV lower for 8 of 129 structures and as much higher for 1 (by at most 1.2 eV, or 11% of that one's binding against free atoms). It found 6 forms that the first hadn't, and missed 3. With a denser mesh (and a metal one layer thicker) or a wider sheet, the binding per atom of 12 clusters of four against free atoms moved by at most 0.09 eV (2%). Heaped less flat moved by at most 0.11 eV (10% of its mean size), but for one case whose new search missed the lowest heap, by 2.0 eV."], "members": [{"member": "Ag", "note": "Its flat form's atoms differ in height by 1.8 Å, so that form isn't a level layer. Its own record lists doubts.", "r²SCAN+rVV10": 1.49, "PBEsol": 1.51, "rev-vdW-DF2": 1.32}, {"member": "Al", "note": "Its flat form's atoms differ in height by 1.0 Å, so that form isn't a level layer. Its heaped form reaches 3.7 Å deeper than the flat one, into the surface or a hollow of it, and so isn't a mound on top. A reacted structure lies 1.3 eV lower in r²SCAN+rVV10. Its own record lists doubts.", "r²SCAN+rVV10": 1.72, "PBEsol": 1.76, "rev-vdW-DF2": 1.5}, {"member": "Au", "note": "Its flat form's atoms differ in height by 1.7 Å, so that form isn't a level layer. Its own record lists doubts.", "r²SCAN+rVV10": 1.61, "PBEsol": 1.62, "rev-vdW-DF2": 1.44}, {"member": "Co", "note": "Its flat form's atoms differ in height by 1.1 Å, so that form isn't a level layer. A reacted structure lies 1.9 eV lower in r²SCAN+rVV10. In rev-vdW-DF2 a structure is from another search. Its own record lists doubts.", "r²SCAN+rVV10": 2.42, "PBEsol": 2.62, "rev-vdW-DF2": 2.47}, {"member": "Cu", "note": "Its flat form's atoms differ in height by 1.4 Å, so that form isn't a level layer. Its own record lists doubts.", "r²SCAN+rVV10": 1.88, "PBEsol": 1.82, "rev-vdW-DF2": 1.68}, {"member": "Fe", "note": "A reacted structure lies 0.9 eV lower in r²SCAN+rVV10. Its own record lists doubts.", "r²SCAN+rVV10": 2.39, "PBEsol": 2.55, "rev-vdW-DF2": 2.37}, {"member": "Ir", "note": "Its flat form's atoms differ in height by 2.0 Å, so that form isn't a level layer. A reacted structure lies 2.4 eV lower in r²SCAN+rVV10. Its own record lists doubts.", "r²SCAN+rVV10": 3.5, "PBEsol": 3.43, "rev-vdW-DF2": 3.41}, {"member": "Mg", "note": "Its flat form's atoms differ in height by 1.7 Å, so that form isn't a level layer. Its heaped form reaches 3.5 Å deeper than the flat one, into the surface or a hollow of it, and so isn't a mound on top. A reacted structure lies 1.8 eV lower in r²SCAN+rVV10. Its own record lists doubts.", "r²SCAN+rVV10": 1.25, "PBEsol": 1.2, "rev-vdW-DF2": 1.0}, {"member": "Mo", "note": "A reacted structure lies 1.7 eV lower in r²SCAN+rVV10. Its own record lists doubts.", "r²SCAN+rVV10": 3.29, "PBEsol": 3.24, "rev-vdW-DF2": 3.16}, {"member": "Nb", "note": "Its flat form's atoms differ in height by 1.0 Å, so that form isn't a level layer. A reacted structure lies 3.4 eV lower in r²SCAN+rVV10. Its own record lists doubts.", "r²SCAN+rVV10": 2.91, "PBEsol": 2.91, "rev-vdW-DF2": 2.83}, {"member": "Ni", "note": "Its flat form's atoms differ in height by 1.5 Å, so that form isn't a level layer. A reacted structure lies 1.0 eV lower in r²SCAN+rVV10. Its own record lists doubts.", "r²SCAN+rVV10": 2.21, "PBEsol": 2.27, "rev-vdW-DF2": 2.15}, {"member": "Pd", "note": "Its flat form's atoms differ in height by 1.4 Å, so that form isn't a level layer. Its own record lists doubts.", "r²SCAN+rVV10": 1.9, "PBEsol": 1.94, "rev-vdW-DF2": 1.83}, {"member": "Re", "note": "Its flat form's atoms differ in height by 1.1 Å, so that form isn't a level layer. A reacted structure lies 3.5 eV lower in r²SCAN+rVV10. Its own record lists doubts.", "r²SCAN+rVV10": 4.06, "rev-vdW-DF2": 3.9}, {"member": "Rh", "note": "Its flat form's atoms differ in height by 1.6 Å, so that form isn't a level layer. A reacted structure lies 0.8 eV lower in r²SCAN+rVV10. Its own record lists doubts.", "r²SCAN+rVV10": 2.69, "PBEsol": 2.77, "rev-vdW-DF2": 2.69}, {"member": "Ru", "note": "A reacted structure lies 1.3 eV lower in r²SCAN+rVV10. Its own record lists doubts.", "r²SCAN+rVV10": 3.31, "PBEsol": 3.28, "rev-vdW-DF2": 3.22}, {"member": "Ta", "note": "Its flat form's atoms differ in height by 1.5 Å, so that form isn't a level layer. A reacted structure lies 6.1 eV lower in r²SCAN+rVV10. Its own record lists doubts.", "r²SCAN+rVV10": 3.38, "PBEsol": 3.32, "rev-vdW-DF2": 3.14}, {"member": "W", "note": "A reacted structure lies 4.2 eV lower in r²SCAN+rVV10. Its own record lists doubts.", "r²SCAN+rVV10": 4.01, "PBEsol": 3.88, "rev-vdW-DF2": 3.77}, {"member": "Zn", "note": "Its flat form's atoms differ in height by 1.3 Å, so that form isn't a level layer. Its heaped form reaches 2.9 Å deeper than the flat one, into the surface or a hollow of it, and so isn't a mound on top. Its own record lists doubts.", "r²SCAN+rVV10": 1.21, "PBEsol": 1.16, "rev-vdW-DF2": 0.84}], "agreement": {"margin": 0.04, "all methods": {"on_each_member's_sign": {"agree": 18, "disagree": 0}, "on_each_pair's_order": {"agree": 147, "disagree": 1, "too_close_to_tell": 5}}, "rev-vdW-DF2 against r²SCAN+rVV10": {"on_each_member's_sign": {"agree": 18, "disagree": 0}, "on_each_pair's_order": {"agree": 147, "disagree": 1, "too_close_to_tell": 5}, "mean_difference": -0.139, "mean_absolute_difference_as_percent_of_the_mean_size": 5.8, "mean_absolute_difference_in_changes_between_members_as_percent_of_their_mean_size": 11.2}, "PBEsol against r²SCAN+rVV10": {"on_each_member's_sign": {"agree": 17, "disagree": 0}, "on_each_pair's_order": {"agree": 131, "disagree": 0, "too_close_to_tell": 5}, "mean_difference": 0.00647, "mean_absolute_difference_as_percent_of_the_mean_size": 2.7, "mean_absolute_difference_in_changes_between_members_as_percent_of_their_mean_size": 9.4}}}]}